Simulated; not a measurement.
{"formula": "La3PdSi3", "space_group": "C2/m", "property": "orbital make-up of the electronic states", "method": {"name": "r²SCAN, with Löwdin's projections of the states", "program": "our DFT code", "known_error": "In our tests on 61 crystals, our DFT code and VASP agreed within 0.05 eV on a centre and 1 point on a share nine times in ten, but another choice of orbitals often changes a share by 10 to 60% of itself, and typically moves a centre by 0.1 eV, or by 0.3 for an early metal's d and 0.7 for a metal's p."}, "notes": ["Our DFT code projects the states on free atoms' orbitals, made orthogonal by Löwdin's method, and our own script averages over energy, so counts and shares are approximate.", "A shell's centre is the mean energy of the middle 80% of its filled states, over all its element's atoms, and its marks are the means around their 10% and 90% points. Its count includes its share of the bonds, so a formally empty shell has one too.", "Energies are from the Fermi level, and states are counted down to −12 eV, or −17 for La 5d and Si 3p. A shell may have gaps between its marks, so its centre is a mean and needn't be a level. Weight in a distant band can pull a mark far out, and the centre too.", "Densities of states are of both spins, and are converged to about 5%, except beside narrow peaks and in dips. Those at the Fermi level are averaged over about 0.1 eV, so beside a steep edge they take in its tail.", "The rest of the states lies in shells that aren't named, such as most elements' outer s, or in no orbital, as between the atoms. Most metals' empty p shells aren't projected on, so their neighbours' counts and shares take in part of that weight.", "The d shell of La is wide enough to take in part of the neighbours' states, so its weight in the filled states and at the Fermi level can be too high.", "The f shell of La is empty in the free atom, so its count is mixed in from other states, and its weight in the filled states and at the Fermi level depends much on the projection.", "The remaining notes are on the crystal's structure and ground state.", "r²SCAN can give a metal moments that are too large, or that the real one lacks, and can choose the wrong order."], "caution": "The crystal's structure or ground state is in some doubt; see the notes after the results.", "structure": {"cell": {"a": 11.201, "b": 4.424, "c": 15.043, "beta": 113.14}, "sites": [["La", "4i", 0.088, 0, 0.3977], ["La", "4i", 0.1032, 0, 0.9247], ["La", "4i", 0.2669, 0, 0.2195], ["Pd", "4i", 0.214, 0, 0.6305], ["Si", "4i", 0.3919, 0, 0.4401], ["Si", "4i", 0.3973, 0, 0.9264], ["Si", "4i", 0.4367, 0, 0.7762]], "relaxed_in": "r²SCAN", "starting_structure": "a guess, made by putting other elements into a known structure and scaling its cell"}, "values": {"filled_shells": {"La 5d": {"electrons_per_atom": 2.1, "centre_eV": -2.15, "lower_mark_eV": -6.5, "upper_mark_eV": -0.3}, "La 4f": {"electrons_per_atom": 0.2, "centre_eV": -1.72, "lower_mark_eV": -4.8, "upper_mark_eV": -0.3}, "Pd 4d": {"electrons_per_atom": 9.2, "centre_eV": -3.47, "lower_mark_eV": -4.4, "upper_mark_eV": -2.1}, "Si 3p": {"electrons_per_atom": 2.9, "centre_eV": -2.47, "lower_mark_eV": -5.5, "upper_mark_eV": -0.8}}, "states_at_the_fermi_level_per_eV_per_atom": 0.31, "mean_states_per_eV_per_atom_in_ranges_from_the_fermi_level": {"−1.5 to 0 eV": 0.6, "−0.3 to 0 eV": 0.48, "0 to 0.3 eV": 0.55, "0 to 1.5 eV": 0.66}, "shares_at_the_fermi_level_percent": {"La 5d": 59, "Si 3p": 21, "La 4f": 6, "Pd 4d": 6, "the rest": 9}, "states_at_the_fermi_level_per_eV_per_atom_of_its_element": {"La 5d": 0.42, "La 4f": 0.04, "Pd 4d": 0.12, "Si 3p": 0.15}}, "ground_state": {"method": "r²SCAN", "program": "our DFT code", "energy_above_hull_meV_per_atom": 9, "magnetic_order": "antiferromagnetic", "kind_of_order_is_decided_in_this_method": false}, "notes_on_the_results": {"notes": ["Within 1.5 eV of the Fermi level the density of states, per eV and atom and averaged over about 0.1 eV, is highest (0.91) at the upper end of that range. Within 1.5 eV of the Fermi level it is lowest (0.31) at the Fermi level.", "The remaining notes are on the crystal's structure and ground state.", "The crystal's relaxation moved far from the starting structure.", "The magnetic order is undecided, since the lowest states are too close to rank with confidence."]}, "run_times": {"this_property": ["Our DFT code, r²SCAN single point with density of states (28 atoms, 243 k-points, 768-point k-mesh for the density of states, spin-polarised): 4.8 min on 16 vCPUs (AMD EPYC)."]}}